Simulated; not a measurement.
{"formula": "Ca5Sb3F", "space_group": "I4/mcm", "property": "Seebeck coefficient against doping and temperature", "of": {"carriers": "electrons"}, "method": {"name": "Boltzmann equation at a constant relaxation time, on r²SCAN's bands with spin–orbit coupling and without rVV10", "program": "The DFT code and BoltzTraP2 26.3.1", "known_error": "In our tests on 18 doped crystals with gaps under 1 eV in r²SCAN, it missed 76 measured coefficients by 24 μV/K in the median, and nine in ten by under 100."}, "notes": ["BoltzTraP2 interpolated the bands from 177 k-points that symmetry leaves distinct, and misses further points near the edges by about 6 meV.", "Each mass is that of one parabolic band with as many electrons and the same conductivity or Seebeck coefficient. Those are of the electrons alone, and count the undoped crystal's own among them.", "The values without an axis are for grains of all orientations side by side.", "While one sign of carrier conducts, the coefficient depends on how the relaxation time changes with energy, and not on its length. The second set of values has scattering in proportion to the density of states, which in doped crystals missed measurements by more, nearly always falling short, and sometimes had the wrong sign.", "The highest power factor is sought among the dopings of 10¹⁷ to 10²¹ per cm³ that give the coefficient the carriers' own sign, and leave the Fermi level within 0.5 eV of the gap.", "Doping only moves the Fermi level in the static crystal's bands, which is crude at 10²¹ per cm³. Phonon drag and polarons are left out, and whether the crystal can be so doped or so heated isn't calculated.", "The remaining notes are on the crystal's structure and ground state.", "Without spin–orbit coupling, a narrow gap in r²SCAN+rVV10 of a compound of Sb, Te, Hg or Tl can be too wide as well as too narrow.", "With spin–orbit coupling a gap in r²SCAN+rVV10 is usually too narrow, so it needn't be nearer the real one than the gap without."], "caution": "Some of these results are doubtful; see the notes after them.", "structure": {"cell": {"a": 8.442, "c": 13.827}, "sites": [["Ca", "4c", 0, 0, 0], ["Ca", "16l", 0.148, 0.648, 0.1411], ["Sb", "4a", 0, 0, 0.25], ["Sb", "8h", 0.3438, 0.8438, 0], ["F", "4b", 0, 0.5, 0.25]], "relaxed_in": "r²SCAN+rVV10", "starting_structure": "a guess, made by putting other elements into another crystal's structure, and relaxing or resizing it with learned potentials"}, "values": {"net_doping_per_cm3": [1e+18, 1e+19, 1e+20, 1e+21], "seebeck_coefficient_microvolt_per_K": {"300 K": [-525, -328, -150, -43], "600 K": [-599, -424, -234, -80], "900 K": [-77, -435, -283, -108]}, "seebeck_coefficient_with_scattering_by_density_of_states_microvolt_per_K": {"300 K": [-475, -279, -101, -11], "600 K": [-435, -358, -170, -35], "900 K": [281, -226, -216, -55]}, "seebeck_coefficient_by_axis_microvolt_per_K": {"a": {"300 K": [-527, -331, -153, -49], "600 K": [-601, -431, -241, -84], "900 K": [-24, -432, -288, -109]}, "c": {"300 K": [-518, -321, -140, -18], "600 K": [-595, -404, -212, -64], "900 K": [-356, -444, -264, -103]}}, "conductivity_over_relaxation_time_1e18_per_ohm_m_s": {"300 K": [0.047, 0.47, 4.7, 37], "600 K": [0.045, 0.44, 4.4, 35], "900 K": [0.16, 0.41, 3.8, 31]}, "conductivity_over_relaxation_time_by_axis_1e18_per_ohm_m_s": {"a": {"300 K": [0.05, 0.5, 5.1, 46], "600 K": [0.051, 0.49, 4.9, 42], "900 K": [0.2, 0.48, 4.4, 37]}, "c": {"300 K": [0.041, 0.41, 3.9, 21], "600 K": [0.035, 0.35, 3.3, 20], "900 K": [0.075, 0.29, 2.6, 18]}}, "undoped_seebeck_coefficient_microvolt_per_K": {"600 K": 130, "900 K": 75}, "undoped_seebeck_coefficient_with_scattering_by_density_of_states_microvolt_per_K": {"600 K": 483, "900 K": 320}, "undoped_seebeck_coefficient_by_axis_microvolt_per_K": {"a": {"600 K": 202, "900 K": 124}, "c": {"600 K": -293, "900 K": -245}}, "undoped_conductivity_over_relaxation_time_1e18_per_ohm_m_s": {"600 K": 0.011, "900 K": 0.16}, "undoped_conductivity_over_relaxation_time_by_axis_1e18_per_ohm_m_s": {"a": {"600 K": 0.015, "900 K": 0.21}, "c": {"600 K": 0.0049, "900 K": 0.065}}, "undoped_carriers_of_each_sign_per_cm3": {"600 K": 9.2e+16, "900 K": 1.5e+18}, "fermi_level_above_the_conduction_band_bottom_eV": {"300 K": [-0.09, -0.03, 0.05, 0.23], "600 K": [-0.24, -0.12, 0.01, 0.22], "900 K": [-0.36, -0.24, -0.06, 0.19]}, "conductivity_mass_in_electron_masses": {"300 K": [0.6, 0.6, 0.6, 0.75], "600 K": [0.63, 0.64, 0.65, 0.81], "900 K": [0.72, 0.72, 0.74, 0.91]}, "seebeck_mass_in_electron_masses": {"300 K": [1.3, 1.3, 1.3, 1.4], "600 K": [1.4, 1.4, 1.4, 1.4], "900 K": [1.4, 1.4, 1.4, 1.3]}, "highest_power_factor_over_relaxation_time_1e10_W_per_m_K2_s": {"300 K": 11, "600 K": 29, "900 K": 43}, "doping_at_that_power_factor_per_cm3": {"300 K": 2e+20, "600 K": 3e+20, "900 K": 4e+20}, "seebeck_coefficient_at_that_power_factor_microvolt_per_K": {"300 K": -104, "600 K": -144, "900 K": -165}, "gap_of_these_bands_eV": 0.64}, "ground_state": {"method": "r²SCAN+rVV10", "program": "dft", "energy_above_hull_meV_per_atom": 0, "magnetic_order": "none"}, "notes_on_the_results": {"notes": ["The undoped crystal's own electrons and holes change the coefficient by 10 μV/K or more up to 10¹⁸ per cm³ at 600 K and up to 10¹⁹ at 900 K, and the second set's often at heavier doping and lower temperature too. Those values hang on the gap, and on giving electrons and holes the same relaxation time. r²SCAN usually makes a gap too narrow. HSE06 gives these bands a gap of 0.81 eV.", "The bands have a gap of 0.64 eV, against a gap of 0.81 eV without spin–orbit coupling.", "Within 0.3 eV of their bottom, the conduction bands have minima at the zone-boundary point k = (0.5, 0.5, 0) (2 valleys), at a point near k = (0, 0, 0.63) (2 valleys, 0.09 eV higher), at the zone-boundary point k = (0, 0, 1) (one valley, 0.25 eV higher) and at Γ (one valley, 0.25 eV higher). Here k is in the reciprocal axes of the conventional cell. Valleys with a barrier of under 15 meV between them count as one.", "The undoped values hang on the gap, and the coefficient above all on the assumption that electrons and holes have the same relaxation time. At 600 K they hold only for a perfect crystal, since a real one's defects can outnumber so few carriers. At 300 K the gap is too wide for the sums to give them."]}, "run_times": {"this_property": ["r²SCAN single point, 2 runs (18 atoms): 14 s (3×3×3 k-mesh) and 22 s (75 k-points) on 4 vCPUs (AMD EPYC).", "r²SCAN single point with band energies, 2 runs (18 atoms, 75 k-points): 12 s (bands at 20 k-points) and 18 s (bands at 50 k-points) on 16 vCPUs (AMD EPYC).", "r²SCAN+SOC single point with band energies, 4 runs (18 atoms, 75 k-points): from 40 s (bands at 7 k-points) to 4.1 min (bands at 111 k-points) on 16 vCPUs (Intel Xeon), summing to 8.6 min.", "BoltzTraP2, band interpolation and Boltzmann transport (18 atoms, 12 bands, 177 irreducible k-points): 5 s on 4 vCPUs (AMD EPYC).", "BoltzTraP2, band interpolation and search for valleys (18 atoms, 12 bands, 177 irreducible k-points): 4 s on 4 vCPUs (AMD EPYC).", "Together these used 2.5 vCPU-hours."]}}